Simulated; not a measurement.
{"series": "A film of wurtzite AlN (0001), 8 cation planes thick, at the polar bulk's lattice, between O-ended RuO₂(101) electrodes, polarised upwards, with one N moved from the film's outermost layer into the electrode", "what_changes": "the defect's depth, from the bottom", "about": "These values are gathered from the members' own records, and the series may have further members that aren't given here. A pair of members is compared in the methods that have both. The methods disagree on it if two put it in opposite orders, each by more than any stated margin, and it's otherwise too close to tell if one is within that margin. Signs are counted likewise. A percentage is null where the mean size is within the margin. Agreement between methods doesn't show that they're right.", "quantities": [{"quantity": "the energy to make the defect, in eV", "methods_and_checks": ["Each is a shorted, periodic stack at 0 K, relaxed in r²SCAN+rVV10 in VASP from one domain, with interfaces that the learned potential PET-MAD proposed. The other methods are single points on that structure. The electrodes are strained onto the film, by amounts and in cells that can differ between members. An alloy is one ordered arrangement. A stack with an electrode of pure Fe, Co or Ni has collinear spin, and any other has no spin, even if it's magnetic. A defect can trade electrons with the electrodes, and a charged one is then a sheet of charge, which can cost more than a dilute one would. These energies have no measured values to be checked against. Faces of nearly the same energy can have very different barriers, and the search can miss a lower one. Between HfO₂, Hf₀.₅Zr₀.₅O₂ and ZrO₂ on one electrode, beyond the usual shift between those films, 30% of the barriers differed by over 0.25 eV (14% of their mean), and the worst by 2.5 eV, which can reverse the change on switching. So such a difference may come from the face that was found, and not from the film or electrode."], "members": [{"member": "at the bottom face", "note": "There is one in 50 Å², and the emptied site is -0.5 Å above the bottom cation plane, the atom is -3.5 Å above the bottom cation plane and it has taken the site of one of the electrode's O, so the energy is that of an exchange, and not of an interstitial. It has doubts on a distorted electrode and large moves of the atoms near its defect. ", "r²SCAN+rVV10": -1.91, "PBEsol": -1.79, "LDA": -1.74, "RPBE": -1.94}, {"member": "at the top face", "note": "There is one in 50 Å², and the emptied site is 16.6 Å above the bottom cation plane, the atom is 21.6 Å above the bottom cation plane and it has taken the site of one of the electrode's O, so the energy is that of an exchange, and not of an interstitial. It has doubts on a distorted electrode and large moves of the atoms near its defect. ", "r²SCAN+rVV10": -0.62, "PBEsol": -0.75, "LDA": -0.74, "RPBE": -0.75}], "agreement": {"margin": 0.05, "all methods": {"on_each_member's_sign": {"agree": 2, "disagree": 0}, "on_each_pair's_order": {"agree": 1, "disagree": 0}}, "PBEsol against r²SCAN+rVV10": {"on_each_member's_sign": {"agree": 2, "disagree": 0}, "on_each_pair's_order": {"agree": 1, "disagree": 0}, "mean_difference": -0.005, "mean_absolute_difference_as_percent_of_the_mean_size": 9.9, "mean_absolute_difference_in_changes_between_members_as_percent_of_their_mean_size": 19.4}, "LDA against r²SCAN+rVV10": {"on_each_member's_sign": {"agree": 2, "disagree": 0}, "on_each_pair's_order": {"agree": 1, "disagree": 0}, "mean_difference": 0.025, "mean_absolute_difference_as_percent_of_the_mean_size": 11.5, "mean_absolute_difference_in_changes_between_members_as_percent_of_their_mean_size": 22.5}, "RPBE against r²SCAN+rVV10": {"on_each_member's_sign": {"agree": 2, "disagree": 0}, "on_each_pair's_order": {"agree": 1, "disagree": 0}, "mean_difference": -0.08, "mean_absolute_difference_as_percent_of_the_mean_size": 6.3, "mean_absolute_difference_in_changes_between_members_as_percent_of_their_mean_size": 7.8}}}]}